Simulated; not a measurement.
{"formula": "FrBrF2", "space_group": "R-3m", "property": "effective masses", "method": {"name": "r²SCAN without spin–orbit coupling or phonons, as the bare bands' conductivity masses, averaged over each edge's carriers at 300 K", "program": "The DFT code and BoltzTraP2 26.3.1"}, "notes": ["A carrier's mass is the harmonic mean over directions.", "The distance to the next band is the least at one k-point, among the states within 0.1 eV of the edge.", "Spin–orbit coupling on its heavy atoms can change the masses markedly.", "Spin–orbit coupling splits a degenerate valence top, and can make the holes' density-of-states mass lighter.", "Coordinates of k are in the reciprocal axes of the conventional cell.", "The remaining notes are on the crystal's structure and ground state.", "Nearly all the compounds of Fr from which the hull is built are copies of like elements' compounds, so a missing competing phase is likelier than usual.", "The gap of a halide in r²SCAN is typically 25 to 35% too narrow, by our tests.", "With spin–orbit coupling a gap in r²SCAN is usually too narrow, so it needn't be nearer the real one than the gap without."], "caution": "Some of these results are doubtful; see the notes after them.", "structure": {"cell": {"a": 5.112, "c": 17.425}, "sites": [["Fr", "3a", 0, 0, 0], ["Br", "3b", 0, 0, 0.5], ["F", "6c", 0, 0, 0.3868]], "relaxed_in": "r²SCAN", "starting_structure": "a guess, made by putting other elements into another crystal's structure, with its cell estimated from like compounds, by learned potentials and a fit to DFT's volumes"}, "values": {"electron_mass_mₑ": 1.2, "electron_masses_by_direction_mₑ": {"in the ab plane": 1.4, "along c": 0.98}, "electron_density_of_states_mass_mₑ": 1.2, "effective_density_of_conduction_states_at_300_K_per_cm3": 3.2e+19, "conduction_bottom_at": "zone-boundary point k = (0, 0, 1.5)", "distance_to_the_next_conduction_band_eV": 2.62, "hole_mass_mₑ": 8.7, "hole_masses_by_direction_mₑ": {"in the ab plane": 8.8, "along c": 8.6}, "hole_density_of_states_mass_mₑ": 12, "effective_density_of_valence_states_at_300_K_per_cm3": 9.8e+20, "valence_top_at": "Γ", "distance_to_the_next_valence_band_eV": 0.0}, "ground_state": {"method": "r²SCAN", "program": "dft", "energy_above_hull_meV_per_atom": 0, "magnetic_order": "none"}, "notes_on_the_results": {"notes": ["Two bands meet at the valence top, to within 5 meV."], "on_the_method": {"known_error": "We have no test on bands as narrow as its holes', whose masses depend strongly on the functional, and whose real carriers often hop as small polarons, while in our tests the electrons' masses of 12 semiconductors were 8% off HSE06's."}}, "run_times": {"this_property": ["r²SCAN single point with band energies, 5 runs (4 atoms, 108 k-points): from 5 s (bands at 27 k-points) to 31 s (bands at 320 k-points) on 4 vCPUs (Intel Xeon), summing to 80 s.", "BoltzTraP2, band interpolation and Boltzmann transport (4 atoms, 3 bands, 153 irreducible k-points): 4 s on 4 vCPUs (Intel Xeon).", "Together these used 5.6 vCPU-minutes."]}}